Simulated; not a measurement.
{"formula": "LaBS3", "space_group": "Pna2_1", "property": "phonon spectrum", "method": {"name": "harmonic phonons by finite displacements in r²SCAN", "program": "The DFT code for the forces and phonopy 4.13 for the interpolation, with our own scripts for the force constants and sums", "known_error": "In our tests of r²SCAN on insulators without moments, the highest optical frequency at Γ, without any longitudinal shift, was typically 1.3% from the measured one (91 crystals) and the entropy at 298 K 1.2% (62), with nine in ten within about 6 and 4%, but one soft polar mode was 30% too low."}, "notes": ["The force constants are from frozen waves at 8 distinct wavevectors, on a superlattice that is at least 12 Å across.", "The LO–TO splitting is from Born charges and ε∞ found by perturbation theory with r²SCAN.", "The optical frequencies at Γ are without the shift of the longitudinal modes.", "The sums over the modes are given whether or not the crystal survives to each temperature, and leave out anharmonicity and thermal expansion.", "An instability between the calculated wavevectors could be missed, as could a weak one to a uniform strain.", "The Debye temperature is that of a Debye spectrum with the same mean frequency, and can lie far from the usual one, which rests on the sound waves.", "The dispersion's lines are in the reciprocal axes of the conventional cell, and run from Γ up to the wave that doubles the primitive cell. A point with * is interpolated, which is least sure for the lowest branches, and can make a real mode imaginary. At ζ = 0 the longitudinal modes have their shift for that direction.", "Wavevectors q are in the reciprocal axes of the conventional cell.", "The remaining notes are on the crystal's structure and ground state.", "The gap in r²SCAN is typically 20 to 30% too narrow, by our tests."], "values": {"has_imaginary_modes": false, "highest_frequency_cm-1": 887, "optical_frequencies_at_gamma_cm-1": [72, 75, 75, 79, 88, 93, 97, 105, 115, 116, 119, 126, 130, 130, 131, 137, 139, 140, 147, 149, 151, 162, 164, 167, 170, 182, 186, 190, 190, 191, 202, 213, 218, 271, 271, 279, 280, 303, 312, 313, 329, 430, 433, 434, 435, 456, 456, 459, 460, 808, 811, 816, 821, 851, 866, 870, 874], "highest_longitudinal_frequency_at_gamma_cm-1": 887, "frequencies_at_zone_boundary_cm-1": {"q = (1/2, 0, 0)": [48, 48, 56, 56, 76, 76, 80, 80, 93, 93, 109, 109, 113, 113, 126, 126, 134, 134, 137, 137, 148, 148, 155, 155, 164, 164, 173, 173, 192, 192, 193, 193, 197, 197, 213, 213, 273, 273, 274, 274, 308, 308, 324, 324, 432, 432, 435, 435, 457, 457, 458, 458, 810, 810, 822, 822, 860, 860, 882, 882], "q = (0, 0, 1/2)": [49, 49, 53, 53, 77, 77, 84, 84, 89, 89, 104, 104, 118, 118, 121, 121, 134, 134, 135, 135, 147, 147, 150, 150, 165, 165, 174, 174, 182, 182, 191, 191, 206, 206, 222, 222, 271, 271, 281, 281, 315, 315, 321, 321, 432, 432, 435, 435, 457, 457, 458, 458, 814, 814, 815, 815, 870, 870, 873, 873], "q = (1/2, 1/2, 0)": [51, 51, 72, 72, 80, 80, 98, 98, 101, 101, 111, 111, 115, 115, 128, 128, 137, 137, 138, 138, 147, 147, 152, 152, 164, 164, 167, 167, 193, 193, 193, 193, 207, 207, 213, 213, 280, 280, 286, 286, 312, 312, 312, 312, 434, 434, 436, 436, 455, 455, 457, 457, 824, 824, 825, 825, 860, 860, 865, 865], "q = (1/2, 0, 1/2)": [52, 52, 52, 52, 74, 74, 74, 74, 106, 106, 106, 106, 118, 118, 118, 118, 135, 135, 135, 135, 150, 150, 150, 150, 166, 166, 166, 166, 190, 190, 190, 190, 210, 210, 210, 210, 274, 274, 274, 274, 317, 317, 317, 317, 434, 434, 434, 434, 457, 457, 457, 457, 815, 815, 815, 815, 873, 873, 873, 873], "q = (0, 1/2, 0)": [56, 56, 71, 71, 83, 83, 94, 94, 104, 104, 109, 109, 118, 118, 130, 130, 135, 135, 138, 138, 143, 143, 155, 155, 157, 157, 165, 165, 186, 186, 203, 203, 206, 206, 215, 215, 281, 281, 287, 287, 307, 307, 317, 317, 433, 433, 437, 437, 456, 456, 457, 457, 821, 821, 832, 832, 856, 856, 863, 863], "q = (0, 1/2, 1/2)": [59, 59, 70, 70, 75, 75, 87, 87, 100, 100, 106, 106, 129, 129, 132, 132, 136, 136, 138, 138, 147, 147, 154, 154, 160, 160, 169, 169, 182, 182, 201, 201, 204, 204, 215, 215, 276, 276, 292, 292, 304, 304, 318, 318, 434, 434, 436, 436, 456, 456, 457, 457, 818, 818, 830, 830, 856, 856, 867, 867], "q = (1/2, 1/2, 1/2)": [59, 59, 61, 61, 79, 79, 86, 86, 107, 107, 112, 112, 127, 127, 130, 130, 136, 136, 139, 139, 146, 146, 154, 154, 161, 161, 164, 164, 193, 193, 196, 196, 204, 204, 213, 213, 278, 278, 290, 290, 308, 308, 314, 314, 434, 434, 436, 436, 456, 456, 456, 456, 819, 819, 828, 828, 862, 862, 864, 864]}, "dispersion_cm-1": {"(ζ, 0, 0)": {"ζ = 0": [0, 0, 0, 72, 75, 75, 79, 88, 94, 97, 105, 115, 116, 119, 130, 130, 131, 136, 139, 140, 142, 149, 151, 162, 164, 167, 169, 181, 182, 186, 189, 190, 198, 202, 213, 218, 271, 271, 279, 280, 303, 312, 316, 329, 430, 434, 435, 435, 456, 457, 459, 460, 808, 811, 821, 824, 851, 866, 874, 887], "ζ = 1/4*": [27, 30, 40, 70, 71, 76, 78, 86, 94, 100, 105, 111, 114, 120, 121, 131, 132, 135, 136, 141, 147, 148, 150, 161, 164, 166, 170, 176, 185, 190, 192, 192, 196, 201, 213, 216, 271, 272, 277, 278, 305, 311, 319, 328, 431, 434, 434, 435, 456, 457, 458, 459, 809, 811, 821, 823, 854, 864, 877, 885], "ζ = 1/2": [48, 48, 56, 56, 76, 76, 80, 80, 93, 93, 109, 109, 113, 113, 126, 126, 134, 134, 137, 137, 148, 148, 155, 155, 164, 164, 173, 173, 192, 192, 193, 193, 197, 197, 213, 213, 273, 273, 274, 274, 308, 308, 324, 324, 432, 432, 435, 435, 457, 457, 458, 458, 810, 810, 822, 822, 860, 860, 882, 882]}, "(0, ζ, 0)": {"ζ = 0": [0, 0, 0, 72, 75, 75, 79, 88, 93, 105, 112, 116, 117, 119, 126, 130, 131, 137, 139, 140, 143, 147, 151, 152, 162, 164, 170, 180, 182, 186, 189, 191, 202, 202, 213, 218, 271, 279, 280, 288, 303, 313, 313, 329, 430, 433, 434, 435, 456, 456, 459, 460, 811, 816, 821, 836, 851, 866, 870, 875], "ζ = 1/4*": [34, 41, 64, 71, 77, 78, 86, 91, 92, 104, 111, 114, 120, 122, 125, 129, 132, 132, 138, 142, 147, 148, 150, 154, 158, 161, 167, 170, 181, 189, 195, 199, 206, 207, 211, 214, 274, 283, 284, 286, 306, 310, 312, 325, 432, 433, 436, 436, 456, 456, 457, 459, 816, 818, 826, 834, 854, 860, 868, 869], "ζ = 1/2": [56, 56, 71, 71, 83, 83, 94, 94, 104, 104, 109, 109, 118, 118, 130, 130, 135, 135, 138, 138, 143, 143, 155, 155, 157, 157, 165, 165, 186, 186, 203, 203, 206, 206, 215, 215, 281, 281, 287, 287, 307, 307, 317, 317, 433, 433, 437, 437, 456, 456, 457, 457, 821, 821, 832, 832, 856, 856, 863, 863]}, "(0, 0, ζ)": {"ζ = 0": [0, 0, 0, 72, 75, 75, 79, 88, 93, 97, 105, 115, 117, 119, 126, 130, 131, 131, 137, 140, 147, 149, 150, 151, 164, 167, 170, 172, 182, 189, 190, 190, 191, 213, 218, 225, 271, 271, 279, 283, 312, 313, 316, 329, 430, 433, 434, 436, 456, 456, 459, 460, 808, 814, 816, 821, 866, 870, 874, 877], "ζ = 1/4*": [26, 28, 44, 69, 69, 75, 79, 84, 91, 99, 104, 116, 118, 120, 120, 124, 131, 132, 134, 139, 147, 149, 149, 152, 162, 167, 172, 173, 180, 186, 190, 191, 197, 211, 219, 224, 271, 271, 280, 283, 313, 315, 316, 327, 431, 433, 434, 435, 456, 457, 458, 459, 810, 815, 816, 818, 867, 871, 873, 876], "ζ = 1/2": [49, 49, 53, 53, 77, 77, 84, 84, 89, 89, 104, 104, 118, 118, 121, 121, 134, 134, 135, 135, 147, 147, 150, 150, 165, 165, 174, 174, 182, 182, 191, 191, 206, 206, 222, 222, 271, 271, 281, 281, 315, 315, 321, 321, 432, 432, 435, 435, 457, 457, 458, 458, 814, 814, 815, 815, 870, 870, 873, 873]}}, "density_of_states": {"bin_width_cm-1": 50, "percent_of_modes": [2, 13, 22, 16, 7, 7, 7, 0, 7, 7, 0, 0, 0, 0, 0, 0, 7, 7]}, "mean_frequency_cm-1": 292, "mean_frequency_by_element_cm-1": {"La": 103, "B": 625, "S": 245}, "debye_temperature_of_the_mean_frequency_K": 561, "widest_gap_cm-1": 348, "branch_groups": [{"branches": 36, "range_cm-1": [0, 225], "kinetic_energy_percent": {"S": 63, "La": 33}}, {"branches": 4, "range_cm-1": [271, 292], "kinetic_energy_percent": {"S": 95}}, {"branches": 4, "range_cm-1": [303, 329], "kinetic_energy_percent": {"S": 96}}, {"branches": 4, "range_cm-1": [430, 437], "kinetic_energy_percent": {"B": 63, "S": 36}}, {"branches": 4, "range_cm-1": [455, 460], "kinetic_energy_percent": {"S": 76, "B": 24}}, {"branches": 4, "range_cm-1": [808, 836], "kinetic_energy_percent": {"B": 84, "S": 16}}, {"branches": 4, "range_cm-1": [851, 887], "kinetic_energy_percent": {"B": 84, "S": 16}}], "zero_point_energy_meV_per_atom": 54.4, "vibrational_free_energy_meV_per_atom": {"50 K": 54, "100 K": 51, "200 K": 36, "298 K": 13, "600 K": -98, "1000 K": -301}, "vibrational_entropy_J_per_K_mol_atoms": {"50 K": 2.8, "100 K": 8.8, "200 K": 19.2, "298 K": 26.9, "600 K": 42.4, "1000 K": 54.6}, "isochoric_heat_capacity_J_per_K_mol_atoms": {"50 K": 5.6, "100 K": 12.0, "200 K": 17.8, "298 K": 20.5, "600 K": 23.4, "1000 K": 24.3}, "isochoric_specific_heat_at_298_K_J_per_g_K": 0.416, "mean_on_site_force_constant_N_per_m": {"La": 106, "B": 293, "S": 160}, "rms_displacement_along_one_axis_at_298_K_Å": {"La": 0.096, "B": 0.102, "S": 0.106}, "rms_displacement_along_one_axis_at_0_K_Å": {"La": 0.038, "B": 0.062, "S": 0.055}, "rms_displacement_by_axis_at_298_K_Å": {"La": {"a": 0.102, "b": 0.098, "c": 0.089}, "B": {"a": 0.109, "b": 0.097, "c": 0.099}, "S": {"a": 0.114, "b": 0.103, "c": 0.102}}}, "structure": {"cell": {"a": 7.805, "b": 6.04, "c": 9.033}, "sites": [["La", "4a", 0.1138, 0.0738, 0], ["B", "4a", 0.1479, 0.5939, 0.1719], ["S", "4a", 0.0052, 0.5896, 0.0149], ["S", "4a", 0.1719, 0.8347, 0.2917], ["S", "4a", 0.2034, 0.8659, 0.7037]], "relaxed_in": "r²SCAN", "starting_structure": "a guess, made by putting other elements into another crystal's structure, and relaxing or resizing it with learned potentials"}, "ground_state": {"method": "r²SCAN", "program": "dft", "energy_above_hull_meV_per_atom": 0, "magnetic_order": "none"}, "notes_on_the_results": {"notes": ["The zone's boundary is listed only where a wave doubles the cell. The softest mode there has 71% of its kinetic energy on La and 27% on S, and moves the atoms mostly along b. La moves furthest."]}, "run_times": {"this_property": ["r²SCAN single point (20 atoms, 64 k-points): 33 s on 4 vCPUs (AMD EPYC).", "r²SCAN single point, 135 runs: from 10 s (20 atoms, 64 k-points) to 45 s (40 atoms, 32 k-points) on 16 vCPUs (AMD EPYC), summing to 54 min.", "r²SCAN DFPT permittivity and Born charges with their ground state (20 atoms, 54 k-points, further k-points of its own for the field's response): 19 s on 16 vCPUs (AMD EPYC).", "phonopy, phonon spectrum and thermal properties from given force constants (20 atoms): 3 s on 4 vCPUs (AMD EPYC).", "phonopy, phonon density of states from given force constants (20 atoms): 2 s on 4 vCPUs (AMD EPYC).", "phonopy, phonon dispersion from given force constants (20 atoms): 2 s on 4 vCPUs (AMD EPYC).", "Together these used 14 vCPU-hours."]}}